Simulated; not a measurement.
{"series": "Diffusion of Co along the Σ11 (113)[1-10] symmetric tilt boundary of metals", "what_changes": "the host", "about": "These values are gathered from the members' own records, and the series may have further members that aren't given here. A pair of members is compared in the methods that have both. The methods disagree on it if two put it in opposite orders, each by more than any stated margin, and it's otherwise too close to tell if one is within that margin. Signs are counted likewise. A percentage is null where the mean size is within the margin. Agreement between methods doesn't show that they're right.", "quantities": [{"quantity": "activation energy in the easiest direction, in eV", "methods_and_checks": ["r²SCAN forms and saddles in the DFT code, from a learned potential's search, with the other methods as single points on those structures, scaled to their own lattices. They're at 0 K, with one defect in a small periodic cell. Each activation energy counts from the lowest state in its own cell, so a boundary that binds the mover can have a higher one than the crystal and still carry more. H, B, C, N and O were made to travel only as interstitials. This sort missed its lab check, of activation energies in metals. Differences between guests in one metal were off by 0.41 eV, or 148% of their measured size. Differences between metals' self-diffusion were off by 0.50 eV, or 54% of their measured size. Most guests' measurements are of the triple product, which includes segregation, and were compared with the route's top over the guest in the perfect crystal. The median of three of our higher-energy boundaries stood for a polycrystal. Each was taken in its easiest direction, though a real polycrystal needs the harder ones too."], "members": [{"member": "Cu (fcc)", "r²SCAN": 1.36, "PBEsol": 1.64, "RPBE": 1.27}, {"member": "Rh (fcc)", "r²SCAN": 2.44, "PBEsol": 2.78, "RPBE": 2.3}, {"member": "Ir (fcc)", "r²SCAN": 2.76, "PBEsol": 3.08, "RPBE": 2.58}], "agreement": {"margin": 0.05, "PBEsol against r²SCAN": {"on_each_member's_sign": {"agree": 3, "disagree": 0}, "on_each_pair's_order": {"agree": 3, "disagree": 0}, "mean_difference": 0.313, "mean_absolute_difference_as_percent_of_the_mean_size": 14.3, "mean_absolute_difference_in_changes_between_members_as_percent_of_their_mean_size": 4.3}, "RPBE against r²SCAN": {"on_each_member's_sign": {"agree": 3, "disagree": 0}, "on_each_pair's_order": {"agree": 3, "disagree": 0}, "mean_difference": -0.137, "mean_absolute_difference_as_percent_of_the_mean_size": 6.2, "mean_absolute_difference_in_changes_between_members_as_percent_of_their_mean_size": 6.4}}}, {"quantity": "segregation energy of the lowest state, in eV (negative where it's bound)", "methods_and_checks": ["r²SCAN forms and saddles in the DFT code, from a learned potential's search, with the other methods as single points on those structures, scaled to their own lattices. They're at 0 K, with one defect in a small periodic cell. Each activation energy counts from the lowest state in its own cell, so a boundary that binds the mover can have a higher one than the crystal and still carry more. H, B, C, N and O were made to travel only as interstitials. This sort missed its lab check, of activation energies in metals. Differences between guests in one metal were off by 0.41 eV, or 148% of their measured size. Differences between metals' self-diffusion were off by 0.50 eV, or 54% of their measured size. Most guests' measurements are of the triple product, which includes segregation, and were compared with the route's top over the guest in the perfect crystal. The median of three of our higher-energy boundaries stood for a polycrystal. Each was taken in its easiest direction, though a real polycrystal needs the harder ones too."], "members": [{"member": "Cu (fcc)", "r²SCAN": 0.0, "PBEsol": 0.02, "RPBE": 0.0}, {"member": "Rh (fcc)", "r²SCAN": -0.09, "PBEsol": -0.09, "RPBE": -0.08}, {"member": "Ir (fcc)", "r²SCAN": -0.12, "PBEsol": -0.11, "RPBE": -0.1}], "agreement": {"margin": 0.05, "PBEsol against r²SCAN": {"on_each_member's_sign": {"agree": 2, "disagree": 0, "too_close_to_tell": 1}, "on_each_pair's_order": {"agree": 2, "disagree": 0, "too_close_to_tell": 1}, "mean_difference": 0.01, "mean_absolute_difference_as_percent_of_the_mean_size": 14.3, "mean_absolute_difference_in_changes_between_members_as_percent_of_their_mean_size": 16.7}, "RPBE against r²SCAN": {"on_each_member's_sign": {"agree": 2, "disagree": 0, "too_close_to_tell": 1}, "on_each_pair's_order": {"agree": 2, "disagree": 0, "too_close_to_tell": 1}, "mean_difference": 0.01, "mean_absolute_difference_as_percent_of_the_mean_size": 14.3, "mean_absolute_difference_in_changes_between_members_as_percent_of_their_mean_size": 16.7}}}, {"quantity": "activation energy in the easiest direction less the perfect crystal's, in eV", "methods_and_checks": ["r²SCAN forms and saddles in the DFT code, from a learned potential's search, with the other methods as single points on those structures, scaled to their own lattices. They're at 0 K, with one defect in a small periodic cell. Each activation energy counts from the lowest state in its own cell, so a boundary that binds the mover can have a higher one than the crystal and still carry more. H, B, C, N and O were made to travel only as interstitials. This sort missed its lab check, of activation energies in metals. Differences between guests in one metal were off by 0.41 eV, or 148% of their measured size. Differences between metals' self-diffusion were off by 0.50 eV, or 54% of their measured size. Most guests' measurements are of the triple product, which includes segregation, and were compared with the route's top over the guest in the perfect crystal. The median of three of our higher-energy boundaries stood for a polycrystal. Each was taken in its easiest direction, though a real polycrystal needs the harder ones too."], "members": [{"member": "Cu (fcc)", "r²SCAN": -0.62, "PBEsol": -0.72, "RPBE": -0.57}, {"member": "Rh (fcc)", "r²SCAN": -1.01, "PBEsol": -1.01, "RPBE": -0.91}, {"member": "Ir (fcc)", "r²SCAN": -1.31, "PBEsol": -1.28, "RPBE": -1.23}], "agreement": {"margin": 0.05, "PBEsol against r²SCAN": {"on_each_member's_sign": {"agree": 3, "disagree": 0}, "on_each_pair's_order": {"agree": 3, "disagree": 0}, "mean_difference": -0.0233, "mean_absolute_difference_as_percent_of_the_mean_size": 4.4, "mean_absolute_difference_in_changes_between_members_as_percent_of_their_mean_size": 18.8}, "RPBE against r²SCAN": {"on_each_member's_sign": {"agree": 3, "disagree": 0}, "on_each_pair's_order": {"agree": 3, "disagree": 0}, "mean_difference": 0.0767, "mean_absolute_difference_as_percent_of_the_mean_size": 7.8, "mean_absolute_difference_in_changes_between_members_as_percent_of_their_mean_size": 7.2}}}, {"quantity": "activation energy of that mover's dilute flux in the easiest direction less the perfect crystal's, in eV (with the segregation energy counted)", "methods_and_checks": ["r²SCAN forms and saddles in the DFT code, from a learned potential's search, with the other methods as single points on those structures, scaled to their own lattices. They're at 0 K, with one defect in a small periodic cell. Each activation energy counts from the lowest state in its own cell, so a boundary that binds the mover can have a higher one than the crystal and still carry more. H, B, C, N and O were made to travel only as interstitials. This sort missed its lab check, of activation energies in metals. Differences between guests in one metal were off by 0.41 eV, or 148% of their measured size. Differences between metals' self-diffusion were off by 0.50 eV, or 54% of their measured size. Most guests' measurements are of the triple product, which includes segregation, and were compared with the route's top over the guest in the perfect crystal. The median of three of our higher-energy boundaries stood for a polycrystal. Each was taken in its easiest direction, though a real polycrystal needs the harder ones too."], "members": [{"member": "Cu (fcc)", "r²SCAN": -0.62, "PBEsol": -0.7, "RPBE": -0.57}, {"member": "Rh (fcc)", "r²SCAN": -1.09, "PBEsol": -1.1, "RPBE": -0.98}, {"member": "Ir (fcc)", "r²SCAN": -1.43, "PBEsol": -1.39, "RPBE": -1.33}], "agreement": {"margin": 0.05, "PBEsol against r²SCAN": {"on_each_member's_sign": {"agree": 3, "disagree": 0}, "on_each_pair's_order": {"agree": 3, "disagree": 0}, "mean_difference": -0.0167, "mean_absolute_difference_as_percent_of_the_mean_size": 4.1, "mean_absolute_difference_in_changes_between_members_as_percent_of_their_mean_size": 14.8}, "RPBE against r²SCAN": {"on_each_member's_sign": {"agree": 3, "disagree": 0}, "on_each_pair's_order": {"agree": 3, "disagree": 0}, "mean_difference": 0.0867, "mean_absolute_difference_as_percent_of_the_mean_size": 8.3, "mean_absolute_difference_in_changes_between_members_as_percent_of_their_mean_size": 7.4}}}]}